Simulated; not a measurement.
{"formula": "Fr2GeTe3O12", "space_group": "R-3m", "property": "orbital make-up of the electronic states", "method": {"name": "r²SCAN, with Löwdin's projections of the states", "program": "our DFT code", "known_error": "In our tests on 61 crystals, our DFT code and VASP agreed within 0.05 eV on a centre and 1 point on a share nine times in ten, but another choice of orbitals often changes a share by 10 to 60% of itself, and typically moves a centre by 0.1 eV, or by 0.3 for an early metal's d and 0.7 for a metal's p."}, "notes": ["Our DFT code projects the states on free atoms' orbitals, made orthogonal by Löwdin's method, and our own script averages over energy, so counts and shares are approximate.", "A shell's centre is the mean energy of the middle 80% of its filled states, over all its element's atoms, and its marks are the means around their 10% and 90% points. Its count includes its share of the bonds, so a formally empty shell has one too.", "What a shell has below the lowest energy that is counted, as in the 2s bands of N, O and F, is left out, so its count can be short.", "Energies are from the valence-band top, and states are counted down to −12 eV, or −17 for Ge 4s and Te 5s. A shell may have gaps between its marks, so its centre is a mean and needn't be a level. Weight in a distant band can pull a mark far out, and the centre too.", "The shares of the highest filled and the lowest empty state are means over any states that are degenerate with them. Those within 0.3 eV can differ, since a flatter band nearby can outweigh that state.", "The rest of the states lies in shells that aren't named, such as most elements' outer s, or in no orbital, as between the atoms. Most metals' empty p shells aren't projected on, so their neighbours' counts and shares take in part of that weight.", "These states are calculated without spin–orbit coupling, which would split Te 5p.", "The remaining notes are on the crystal's structure and ground state.", "Nearly all the compounds of Fr from which the hull is built are copies of like elements' compounds, so a missing competing phase is likelier than usual.", "The gap in r²SCAN is typically 20 to 30% too narrow, by our tests."], "structure": {"cell": {"a": 7.223, "c": 17.097}, "sites": [["Fr", "6c", 0, 0, 0.372], ["Ge", "3a", 0, 0, 0], ["Te", "9d", 0.5, 0, 0.5], ["O", "18h", 0.127, 0.873, 0.9395], ["O", "18h", 0.1294, 0.8706, 0.1933]], "relaxed_in": "r²SCAN", "starting_structure": "a guess, made by putting other elements into another crystal's structure, with its cell estimated from like compounds, by learned potentials and a fit to DFT's volumes"}, "values": {"filled_shells": {"Ge 4s": {"electrons_per_atom": 0.6, "centre_eV": -8.08, "lower_mark_eV": -10.6, "upper_mark_eV": -4.6}, "Ge 4p": {"electrons_per_atom": 1.0, "centre_eV": -5.03, "lower_mark_eV": -8.8, "upper_mark_eV": -2.6}, "Te 5s": {"electrons_per_atom": 0.7, "centre_eV": -10.08, "lower_mark_eV": -11.2, "upper_mark_eV": -5.9}, "Te 5p": {"electrons_per_atom": 1.3, "centre_eV": -5.89, "lower_mark_eV": -8.6, "upper_mark_eV": -3.1}, "O 2p": {"electrons_per_atom": 5.0, "centre_eV": -2.46, "lower_mark_eV": -6.7, "upper_mark_eV": -0.5}}, "shares_within_0.3_eV_of_the_valence_band_top_percent": {"O 2p": 97, "Te 5p": 1, "the rest": 2}, "shares_within_0.3_eV_of_the_conduction_band_bottom_percent": {"O 2p": 36, "Te 5s": 33, "Ge 4s": 8, "the rest": 23}, "shares_of_the_highest_filled_state_percent": {"O 2p": 98, "the rest": 2}, "shares_of_the_lowest_empty_state_percent": {"Te 5s": 33, "O 2p": 33, "Ge 4s": 8, "the rest": 25}}, "ground_state": {"method": "r²SCAN", "program": "our DFT code", "energy_above_hull_meV_per_atom": 0, "magnetic_order": "none"}, "run_times": {"this_property": ["Our DFT code, r²SCAN single point with density of states (18 atoms, 5×5×5 k-mesh, 10×10×10 k-mesh for the density of states): 46 s on 16 vCPUs (Intel Xeon)."]}}